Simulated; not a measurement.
{"material": "Fm-3m TiC(100) on C2/m Lu₂Si₂O₇(110)", "family": "metals on semiconductors and insulators", "design": {"substrate": "Lu2Si2O7", "film": "TiC", "fit": 1}, "method": "One abrupt interface between two stoichiometric slabs in vacuum, at 0 K, with the film strained to the substrate. Indices are on the axes of each space group's standard setting. Each crystal was relaxed beforehand in r²SCAN+rVV10 in VASP. The learned potential PET-MAD ranked its faces and endings, and with D3 chose the arrangement, and but for magnetic metals and some other magnets set the film's thinning and inner displacements and each slab's far face, which DFT holds as they are. r²SCAN+rVV10 in our DFT code (PAW, 480 eV, dipole correction) relaxed up to 6 Å on each side of the interface, and the same atoms of each slab alone, for up to three pairs of endings. The values are those of the pair with the highest work of separation less the cost of its two cuts, which is the potential's less what the bare slabs gain in DFT. Band edges are those of the unstrained bulk crystals in HSE06, plus any spin–orbit shift from r²SCAN in VASP, lined up by the atoms' potentials in each slab's middle, and followed to the interface along any field there.", "check_against_measurements": {"summary": "The barriers were compared with published measurements on 249 pairs, whatever face was measured and with a pair's two barriers related by its measured gap, and were 0.45 eV off for electrons and 0.53 for holes (root mean square), with the largest misses on wide gaps. Their differences between two substrates under one metal beat predicting none, though for electrons only narrowly without the gaps of over 5 eV, but those between two metals on one substrate didn't: they were 0.44 eV off against 0.38, though 70% of those measured at 0.2 eV or more had the right sign. The works were compared with those of 62 pairs, mostly from liquid drops on ceramics or glass and then raised by 28% (the median by which the solid metals' calculated surface energies exceed their liquids' measured surface tensions), and were 0.76 J/m² too high on average, most of all on nitrides, SiC and diamond, and their differences were worse than predicting none (1.04 against 0.54 J/m²). The dipole is unchecked. Where two metals' barriers were calculated to differ by 0.65 eV or more, the measured difference was typically a third of that, so a ranking of metals is the calculation's, and may not hold in real contacts. The 25 electron barriers that were calculated at 0.6 eV or less, with 1.5 eV or more for holes, were 0.5 eV too low on average. About a fifth of the library was added after this comparison: most of its magnets, ordered alloys and semimetals, every crystal of over 24 atoms, and those with Pr, Nd or a noble gas. Eleven electron barriers with those metals, seven of them Cr's, were then 0.77 eV off, or 0.43 without Cr on BN, which was 2.2 eV too low. Three more were stopped unfinished.", "properties": {"electron barrier": {"bar": "missed, with an error in a change of substrate of 0.63 eV, against a bar of 0.40 and 1.31 for predicting no change", "least_change_taken_as_resolved": "0.65 eV"}, "hole barrier": {"bar": "missed, with an error in a change of substrate of 0.80 eV, against a bar of 0.40 and 1.71 for predicting no change", "least_change_taken_as_resolved": "0.8 eV"}}, "failed": {"a barrier's change between two metals on one substrate": "an error of 0.44 eV, against a bar of 0.40 and 0.38 for predicting no change", "work of separation": "an error in a change of 1.04 J/m², against a bar of 0.45 and 0.54 for predicting no change"}}, "warnings": ["The 4f electrons of Lu are held in the core, as for a trivalent atom, by pslibrary's PAW files with an added f projector that was set by agreement with VASP.", "Nothing tests how far the two crystals would react in time, or whether this interface could be grown. Other faces, endings or oxygen contents can give very different values."], "caution": "Some of these results are doubtful; see the notes after them.", "substrate": {"formula": "Lu2Si2O7", "space_group": "C2/m", "lattice_lengths_A": [6.701, 8.735, 4.699], "face": "(110)", "cells_in_the_ending": 1, "outer_planes_before_relaxing": "O₂, Lu at 0.4 Å, Si at 0.9 Å, O at 1.6 Å", "on_the_relaxed_bare_face": "each element's outermost atom lies at a depth of 0.0 Å for O, 0.6 Å for Lu and 0.9 Å for Si", "hse06_gap_eV": 6.72, "r2scan_rvv10_gap_without_spin_orbit_coupling_eV": 5.47, "spin_orbit_coupling_included": true, "bare_ionisation_energy_eV": 8.27, "bare_electron_affinity_eV": 1.54}, "film": {"formula": "TiC", "space_group": "Fm-3m", "lattice_lengths_A": [4.326, 4.326, 4.326], "face": "(100)", "cells_in_the_ending": 1, "outer_planes_before_relaxing": "TiC, TiC at 2.2 Å", "on_the_relaxed_bare_face": "each element's outermost atom lies at a depth of 0.0 Å for C and 0.1 Å for Ti", "note": "The lattice lengths are the unstrained crystal's, and the bare levels the strained film's.", "bare_work_function_eV": 4.68}, "fit": "8 cells of TiC(100) on 3 of Lu₂Si₂O₇(110), with [01-3] along [1-12], in 77.0 Å² and 228 atoms; the film is strained by +4.1% and −1.3% in the plane and −0.4% along its normal", "values": {"electron_barrier_eV": 3.04, "hole_barrier_eV": 3.68, "work_of_separation_J_per_m2": 0.97, "shortest_distance_across_A": 2.08, "interface_dipole_eV": 0.09}, "standard_errors": {}, "definitions": {"electron_barrier_eV": "The substrate's conduction edge less the Fermi level.", "hole_barrier_eV": "The Fermi level less the substrate's valence edge.", "work_of_separation_J_per_m2": "The energy to part the interface into two relaxed slabs, with the film still strained.", "shortest_distance_across_A": "The shortest distance between an atom of the substrate and one of the film.", "interface_dipole_eV": "How far joining raises the film's levels against the substrate's, from where a common vacuum level puts them."}, "search": ["the learned potential PET-MAD, with D3's dispersion, relaxed 32 placings, and has a work of separation of 1.21 J/m² for this one", "Lu₂Si₂O₇ ends, before relaxing and in one cell of its face, in O₂, Lu at 0.4 Å, Si at 0.9 Å, O at 1.6 Å", "TiC ends, before relaxing and in one cell of its face, in TiC, TiC at 2.2 Å"], "other_endings": [], "bonding": "shortest distance across 2.08 Å (Ti–O, the film's atom first); contacts within 1.17 times their covalent radii and 0.7 Å of both atoms' shortest: Ti–O 7.8 per nm² at 2.08–2.56 Å, C–Lu 3.9 per nm² at 2.47–3.00 Å, Ti–Lu 2.6 per nm² at 3.04–3.16 Å", "structure": {"cell_A": [[3.995, 5.46, 0.0], [-10.103, 5.46, 0.0], [0.0, 0.0, 46.08]], "symbols": "O O Lu Si O O O Si Lu O O O O Lu Si O O O Si Lu O O O O Lu Si O O O Si Lu O O O O Lu Si O O O Si Lu O O O O Lu Si O O O Si Lu O O O O Lu Si O O O Si Lu O O O O Lu Si O O O Si Lu O O O O Lu Si O O O Si Lu O O O O Lu Si O O O Si Lu O O O O Lu Si O O O Si Lu O O O O Lu Si O O O Si Lu O O O O Lu Si O O O Si Lu O O Ti C Ti C Ti C Ti C Ti C Ti C Ti C Ti C Ti C Ti C Ti C Ti C Ti C Ti C Ti C Ti C Ti C Ti C Ti C Ti C Ti C Ti C Ti C Ti C Ti C Ti C Ti C Ti C Ti C Ti C Ti C Ti C Ti C Ti C Ti C Ti C Ti C Ti C Ti C Ti C Ti C Ti C Ti C Ti C Ti C Ti C Ti C Ti C", "substrate_atoms": 132, "positions_from_the_learned_potential_A": [[-2.65, 5.82, 6.91], [-5.8, 8.14, 6.66], [-4.3, 9.46, 7.31], [-1.94, 7.11, 7.57], [-3.06, 8.09, 8.33], [-0.98, 6.58, 8.82], [-4.99, 9.81, 9.26], [-5.16, 5.54, 9.96], [-3.55, 8.45, 10.42], [-6.41, 4.87, 10.75], [-4.26, 6.46, 10.95], [-2.12, 7.72, 12.03], [-4.69, 9.38, 12.05], [-2.82, 5.71, 12.47], [-5.19, 3.27, 12.92], [-6.12, 4.41, 13.64], [-5.17, 7.86, 14.08], [-3.51, 5.86, 14.52], [-4.44, 6.99, 15.24], [-6.81, 4.55, 15.69], [-0.95, 6.34, 16.11], [-3.51, 8.0, 16.13], [-5.41, 3.79, 17.27], [-7.98, 5.45, 17.29], [-2.11, 7.24, 17.71], [-5.19, 10.26, 18.16], [-5.41, 5.93, 18.88], [-4.46, 9.39, 19.32], [-2.81, 7.39, 19.76], [-3.73, 8.52, 20.48], [-1.41, 6.08, 20.93], [-4.94, 7.87, 21.35], [-6.8, 4.07, 21.37], [-9.42, 5.37, 22.64], [-2.46, 6.8, 22.75], [-5.29, 3.32, 22.98], [-3.81, 6.11, 23.3], [-4.73, 7.2, 24.07], [-7.74, 5.44, 24.65], [-2.18, 8.73, 24.96], [-7.0, 4.47, 25.73], [-5.13, 7.35, 26.18], [-4.11, 9.19, 26.63], [-2.88, 5.97, 26.34], [-7.35, 5.82, 6.91], [-0.39, 2.68, 6.66], [1.1, 4.0, 7.31], [-6.64, 7.11, 7.57], [-7.76, 8.09, 8.33], [-5.68, 6.58, 8.82], [0.41, 4.35, 9.26], [-9.86, 5.54, 9.96], [1.86, 2.99, 10.42], [2.99, 4.87, 10.75], [-8.96, 6.46, 10.95], [-6.82, 7.72, 12.03], [0.72, 3.92, 12.05], [-7.52, 5.71, 12.47], [-5.89, 8.73, 12.92], [-6.82, 9.87, 13.64], [0.24, 2.4, 14.08], [-8.21, 5.86, 14.52], [0.96, 1.53, 15.24], [2.59, 4.55, 15.69], [-5.65, 6.34, 16.11], [-8.21, 8.0, 16.13], [-6.12, 9.25, 17.27], [1.42, 5.45, 17.29], [-6.81, 7.24, 17.71], [0.21, 4.8, 18.16], [-0.01, 0.48, 18.88], [0.94, 3.93, 19.32], [-7.51, 7.39, 19.76], [1.67, 3.06, 20.48], [-6.11, 6.08, 20.93], [0.46, 2.41, 21.35], [2.6, 4.07, 21.37], [0.15, 5.24, 22.39], [-7.25, 6.96, 22.61], [-6.14, 8.79, 23.07], [-8.46, 6.36, 23.5], [0.83, 2.19, 24.15], [2.1, 5.22, 24.22], [-6.55, 8.95, 25.33], [2.81, 4.92, 25.71], [0.29, 2.8, 26.19], [1.45, 4.67, 26.57], [-5.91, 5.35, 26.53], [2.05, 5.82, 6.91], [-1.1, 8.14, 6.66], [-3.6, 4.0, 7.31], [-1.24, 1.65, 7.57], [-2.35, 2.63, 8.33], [-0.28, 1.12, 8.82], [-4.29, 4.35, 9.26], [-0.46, 5.54, 9.96], [-2.84, 2.99, 10.42], [-1.71, 4.87, 10.75], [0.44, 6.46, 10.95], [-1.42, 2.26, 12.03], [-3.98, 3.92, 12.05], [1.88, 5.71, 12.47], [-0.49, 3.27, 12.92], [-1.42, 4.41, 13.64], [-0.47, 7.86, 14.08], [1.19, 5.86, 14.52], [0.26, 6.99, 15.24], [-2.11, 4.55, 15.69], [-0.24, 0.88, 16.11], [-2.81, 2.54, 16.13], [-0.71, 3.79, 17.27], [-3.28, 5.45, 17.29], [-1.41, 1.78, 17.71], [-4.49, 4.8, 18.16], [-0.71, 5.93, 18.88], [-3.76, 3.93, 19.32], [-2.1, 1.93, 19.76], [-3.03, 3.06, 20.48], [-0.7, 0.62, 20.93], [-4.24, 2.41, 21.35], [-2.1, 4.07, 21.37], [-4.61, 5.27, 22.17], [-1.87, 1.6, 22.52], [-0.7, 3.35, 22.97], [1.08, 6.17, 23.36], [0.04, 7.1, 24.19], [-3.57, 4.72, 24.23], [-1.32, 3.94, 25.27], [-2.86, 4.43, 25.71], [-1.04, 7.19, 26.01], [-3.61, 3.22, 26.46], [-0.3, 0.69, 26.3], [-1.98, 1.66, 39.33], [1.4, 5.08, 39.42], [1.4, 5.08, 37.25], [-1.98, 1.67, 37.27], [-1.98, 1.67, 35.12], [1.4, 5.08, 35.12], [1.4, 5.07, 32.97], [-1.98, 1.66, 32.97], [-1.97, 1.63, 30.84], [1.38, 5.07, 30.79], [1.36, 5.09, 28.59], [-1.99, 1.68, 28.7], [-3.51, 4.39, 39.33], [-4.12, 2.35, 39.42], [-4.12, 2.35, 37.25], [-3.51, 4.4, 37.27], [-3.51, 4.4, 35.12], [-4.12, 2.35, 35.12], [-4.13, 2.35, 32.97], [-3.51, 4.4, 32.98], [-3.53, 4.43, 30.87], [-4.11, 2.35, 30.83], [-4.06, 2.43, 28.78], [-3.48, 4.44, 28.8], [-0.75, 5.76, 39.33], [-1.36, 3.71, 39.42], [-1.36, 3.71, 37.25], [-0.75, 5.76, 37.27], [-0.75, 5.76, 35.12], [-1.36, 3.71, 35.12], [-1.36, 3.71, 32.98], [-0.74, 5.76, 32.96], [-0.72, 5.78, 30.84], [-1.35, 3.72, 30.83], [-1.4, 3.71, 28.84], [-0.73, 5.8, 28.55], [-7.8, 5.76, 39.33], [-4.42, 9.17, 39.42], [-4.42, 9.17, 37.25], [-7.8, 5.76, 37.27], [-7.8, 5.76, 35.12], [-4.42, 9.17, 35.12], [-4.41, 9.17, 32.97], [-7.8, 5.76, 32.97], [-7.8, 5.74, 30.83], [-4.41, 9.16, 30.81], [-4.44, 9.22, 28.66], [-7.84, 5.79, 28.71], [-5.03, 7.12, 39.33], [-5.65, 5.08, 39.42], [-5.65, 5.08, 37.25], [-5.04, 7.13, 37.27], [-5.04, 7.13, 35.12], [-5.65, 5.08, 35.12], [-5.66, 5.08, 32.97], [-5.03, 7.13, 32.96], [-5.02, 7.13, 30.81], [-5.66, 5.09, 30.8], [-5.65, 5.09, 28.65], [-5.05, 7.15, 28.62], [-2.27, 8.49, 39.33], [-2.89, 6.44, 39.42], [-2.89, 6.44, 37.25], [-2.27, 8.49, 37.27], [-2.27, 8.49, 35.12], [-2.89, 6.44, 35.12], [-2.89, 6.46, 32.97], [-2.27, 8.49, 32.97], [-2.27, 8.5, 30.8], [-2.88, 6.46, 30.8], [-2.83, 6.41, 28.69], [-2.17, 8.46, 28.63], [0.78, 3.03, 39.33], [0.16, 0.98, 39.42], [0.16, 0.98, 37.25], [0.78, 3.03, 37.27], [0.78, 3.03, 35.12], [0.17, 0.98, 35.12], [0.16, 0.98, 32.97], [0.78, 3.03, 32.97], [0.76, 3.03, 30.83], [0.14, 0.97, 30.81], [0.13, 0.91, 28.7], [0.72, 2.97, 28.62], [-6.56, 9.85, 39.33], [-7.18, 7.81, 39.42], [-7.18, 7.81, 37.25], [-6.56, 9.86, 37.27], [-6.56, 9.86, 35.12], [-7.18, 7.81, 35.12], [-7.18, 7.81, 32.97], [-6.56, 9.85, 32.97], [-6.58, 9.86, 30.84], [-7.19, 7.8, 30.82], [-7.22, 7.8, 28.82], [-6.56, 9.8, 28.69]], "relaxed_positions_A": [[-2.65, 5.82, 6.91], [-5.8, 8.14, 6.66], [-4.3, 9.46, 7.31], [-1.94, 7.11, 7.57], [-3.06, 8.09, 8.33], [-0.98, 6.58, 8.82], [-4.99, 9.81, 9.26], [-5.16, 5.54, 9.96], [-3.55, 8.45, 10.42], [-6.41, 4.87, 10.75], [-4.26, 6.46, 10.95], [-2.12, 7.72, 12.03], [-4.69, 9.38, 12.05], [-2.82, 5.71, 12.47], [-5.19, 3.27, 12.92], [-6.12, 4.41, 13.64], [-5.17, 7.86, 14.08], [-3.51, 5.86, 14.52], [-4.44, 6.99, 15.24], [-6.81, 4.55, 15.69], [-0.95, 6.34, 16.11], [-3.51, 8.0, 16.13], [-5.41, 3.79, 17.27], [-7.98, 5.45, 17.29], [-2.11, 7.24, 17.71], [-5.19, 10.26, 18.16], [-5.41, 5.93, 18.88], [-4.46, 9.39, 19.32], [-2.81, 7.39, 19.76], [-3.73, 8.52, 20.48], [-1.41, 6.08, 20.93], [-4.94, 7.87, 21.35], [-6.8, 4.07, 21.37], [-9.44, 5.36, 22.6], [-2.46, 6.82, 22.7], [-5.29, 3.33, 22.94], [-3.81, 6.11, 23.26], [-4.72, 7.2, 24.04], [-7.79, 5.44, 24.62], [-2.17, 8.77, 24.91], [-7.0, 4.5, 25.7], [-5.08, 7.36, 26.13], [-4.08, 9.17, 26.61], [-2.86, 5.99, 26.26], [-7.35, 5.82, 6.91], [-0.39, 2.68, 6.66], [1.1, 4.0, 7.31], [-6.64, 7.11, 7.57], [-7.76, 8.09, 8.33], [-5.68, 6.58, 8.82], [0.41, 4.35, 9.26], [-9.86, 5.54, 9.96], [1.86, 2.99, 10.42], [2.99, 4.87, 10.75], [-8.96, 6.46, 10.95], [-6.82, 7.72, 12.03], [0.72, 3.92, 12.05], [-7.52, 5.71, 12.47], [-5.89, 8.73, 12.92], [-6.82, 9.87, 13.64], [0.24, 2.4, 14.08], [-8.21, 5.86, 14.52], [0.96, 1.53, 15.24], [2.59, 4.55, 15.69], [-5.65, 6.34, 16.11], [-8.21, 8.0, 16.13], [-6.12, 9.25, 17.27], [1.42, 5.45, 17.29], [-6.81, 7.24, 17.71], [0.21, 4.8, 18.16], [-0.01, 0.48, 18.88], [0.94, 3.93, 19.32], [-7.51, 7.39, 19.76], [1.67, 3.06, 20.48], [-6.11, 6.08, 20.93], [0.46, 2.41, 21.35], [2.6, 4.07, 21.37], [0.12, 5.24, 22.37], [-7.25, 6.96, 22.59], [-6.13, 8.77, 23.02], [-8.48, 6.36, 23.47], [0.81, 2.18, 24.12], [2.04, 5.19, 24.2], [-6.5, 8.95, 25.25], [2.8, 4.89, 25.66], [0.27, 2.76, 26.13], [1.48, 4.56, 26.55], [-5.93, 5.41, 26.49], [2.05, 5.82, 6.91], [-1.1, 8.14, 6.66], [-3.6, 4.0, 7.31], [-1.24, 1.65, 7.57], [-2.35, 2.63, 8.33], [-0.28, 1.12, 8.82], [-4.29, 4.35, 9.26], [-0.46, 5.54, 9.96], [-2.84, 2.99, 10.42], [-1.71, 4.87, 10.75], [0.44, 6.46, 10.95], [-1.42, 2.26, 12.03], [-3.98, 3.92, 12.05], [1.88, 5.71, 12.47], [-0.49, 3.27, 12.92], [-1.42, 4.41, 13.64], [-0.47, 7.86, 14.08], [1.19, 5.86, 14.52], [0.26, 6.99, 15.24], [-2.11, 4.55, 15.69], [-0.24, 0.88, 16.11], [-2.81, 2.54, 16.13], [-0.71, 3.79, 17.27], [-3.28, 5.45, 17.29], [-1.41, 1.78, 17.71], [-4.49, 4.8, 18.16], [-0.71, 5.93, 18.88], [-3.76, 3.93, 19.32], [-2.1, 1.93, 19.76], [-3.03, 3.06, 20.48], [-0.7, 0.62, 20.93], [-4.24, 2.41, 21.35], [-2.1, 4.07, 21.37], [-4.63, 5.27, 22.15], [-1.87, 1.6, 22.51], [-0.7, 3.35, 22.94], [1.05, 6.17, 23.33], [0.02, 7.12, 24.16], [-3.55, 4.72, 24.17], [-1.3, 3.93, 25.22], [-2.84, 4.44, 25.65], [-1.05, 7.26, 25.96], [-3.61, 3.25, 26.4], [-0.34, 0.69, 26.23], [-1.97, 1.66, 39.33], [1.4, 5.07, 39.42], [1.4, 5.07, 37.25], [-1.97, 1.66, 37.26], [-1.98, 1.66, 35.11], [1.41, 5.07, 35.12], [1.4, 5.07, 32.97], [-1.97, 1.66, 32.97], [-1.97, 1.63, 30.85], [1.39, 5.07, 30.79], [1.36, 5.06, 28.59], [-1.98, 1.67, 28.68], [-3.5, 4.39, 39.33], [-4.12, 2.34, 39.42], [-4.12, 2.34, 37.25], [-3.5, 4.39, 37.26], [-3.5, 4.39, 35.11], [-4.12, 2.34, 35.12], [-4.12, 2.35, 32.97], [-3.5, 4.4, 32.97], [-3.51, 4.42, 30.86], [-4.11, 2.34, 30.82], [-4.06, 2.41, 28.77], [-3.45, 4.43, 28.78], [-0.74, 5.76, 39.33], [-1.36, 3.71, 39.42], [-1.36, 3.71, 37.25], [-0.74, 5.76, 37.26], [-0.74, 5.76, 35.11], [-1.35, 3.71, 35.12], [-1.36, 3.71, 32.98], [-0.74, 5.76, 32.95], [-0.71, 5.77, 30.85], [-1.34, 3.71, 30.83], [-1.38, 3.71, 28.84], [-0.71, 5.78, 28.55], [-7.79, 5.76, 39.33], [-4.41, 9.17, 39.42], [-4.41, 9.17, 37.25], [-7.79, 5.76, 37.26], [-7.79, 5.76, 35.11], [-4.41, 9.17, 35.12], [-4.41, 9.16, 32.96], [-7.79, 5.75, 32.96], [-7.79, 5.73, 30.83], [-4.39, 9.16, 30.8], [-4.44, 9.2, 28.65], [-7.82, 5.79, 28.7], [-5.03, 7.12, 39.33], [-5.64, 5.07, 39.42], [-5.64, 5.07, 37.25], [-5.03, 7.12, 37.26], [-5.03, 7.12, 35.11], [-5.64, 5.07, 35.12], [-5.65, 5.08, 32.96], [-5.03, 7.13, 32.95], [-5.01, 7.12, 30.82], [-5.65, 5.09, 30.79], [-5.64, 5.1, 28.64], [-5.03, 7.15, 28.59], [-2.27, 8.49, 39.33], [-2.88, 6.44, 39.42], [-2.88, 6.44, 37.25], [-2.27, 8.49, 37.26], [-2.27, 8.49, 35.11], [-2.88, 6.44, 35.12], [-2.88, 6.45, 32.97], [-2.26, 8.49, 32.96], [-2.27, 8.49, 30.8], [-2.88, 6.46, 30.8], [-2.82, 6.41, 28.7], [-2.14, 8.47, 28.61], [0.79, 3.03, 39.33], [0.17, 0.98, 39.42], [0.17, 0.98, 37.25], [0.79, 3.03, 37.26], [0.79, 3.03, 35.11], [0.17, 0.98, 35.12], [0.17, 0.97, 32.96], [0.79, 3.02, 32.96], [0.77, 3.03, 30.84], [0.15, 0.96, 30.81], [0.13, 0.93, 28.71], [0.72, 2.96, 28.61], [-6.55, 9.85, 39.33], [-7.17, 7.8, 39.42], [-7.17, 7.8, 37.25], [-6.56, 9.85, 37.26], [-6.56, 9.85, 35.11], [-7.17, 7.8, 35.12], [-7.17, 7.8, 32.97], [-6.55, 9.84, 32.96], [-6.57, 9.85, 30.83], [-7.18, 7.8, 30.81], [-7.21, 7.8, 28.81], [-6.54, 9.8, 28.68]], "largest_force_eV_per_A": 0.059}, "notes_on_the_results": {"known_limit": "Against measurements of liquid metals on crystals with a gap, this method's works of separation did worse than predicting no change. They are those of ideal, clean faces, and can be many times the measured ones, above all on diamond, SiC and nitrides. Where our DFT code holds a lanthanide's 4f shell in the core, it uses pslibrary's PAW files with an added f projector. That projector was set by agreement with VASP, so a repeat in VASP isn't wholly independent. ", "warnings": ["The joined cell has rearranged, moving an atom of O in Lu₂Si₂O₇ by 1.6 Å, and another search could end elsewhere."]}, "run_times": ["structure search with the learned potential PET-MAD and D3 (228 atoms): 725 s on 16 vCPUs (AMD EPYC).", "r²SCAN+rVV10 potentials and edges of a bulk crystal in our DFT code (11 atoms): 4 s on 16 vCPUs (AMD EPYC).", "HSE06 band edges of a bulk crystal in our DFT code (11 atoms): 17 s on 16 vCPUs (AMD EPYC).", "r²SCAN+rVV10 relaxation of a slab in our DFT code, 2 runs (132 to 228 atoms): 917 to 8,350 s each on 16 vCPUs (Intel Xeon).", "r²SCAN+rVV10 single point of a slab in our DFT code (228 atoms): 703 s on 60 vCPUs (AMD EPYC).", "r²SCAN+rVV10 single point of a slab in our DFT code (132 atoms): 1,085 s on 16 vCPUs (Intel Xeon).", "r²SCAN+rVV10 relaxation of a slab in our DFT code (96 atoms): 143 s on 16 vCPUs (Intel Xeon).", "r²SCAN+rVV10 single point of a slab in our DFT code (96 atoms): 105 s on 16 vCPUs (Intel Xeon)."]}